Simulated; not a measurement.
{"formula": "Ti2Mn3Si4", "space_group": "Cmce", "property": "Bader charges", "method": {"name": "r²SCAN, with Bader's analysis of the density", "program": "our DFT code", "known_error": "In our tests on over 100 crystals, our DFT code's and VASP's mean charges of an element differed by 0.01 e in the median, and by about 0.3 e at most, in perchlorates, where our DFT code's match a calculation with all the electrons."}, "notes": ["Sites are numbered by element in the order of the structure's list, and are given only where an element's atoms differ by 0.05 e or more.", "A Bader charge is not an oxidation state: in a salt it's usually smaller, and in an alloy it also counts how the atoms share the space.", "Our own script averages the atoms' charges, and gives any maximum of the density on a bond between two like atoms of a non-metal or metalloid to those atoms.", "Electrons between the atoms, as in an electride, count as an atom's unless the density has a maximum there.", "The remaining notes are on the crystal's structure and ground state.", "r²SCAN can give a metal moments that are too large, or that the real one lacks, and can choose the wrong order."], "values": {"mean_charges_e": {"Ti": 1.37, "Mn": -0.11, "Si": -0.6}, "charges_of_unlike_sites_e": {"Mn1": -0.55, "Mn2": 0.12, "Si1": -0.55, "Si2": -0.66}, "mean_basin_volumes_Å3": {"Ti": 10.3, "Mn": 12.5, "Si": 15.3}}, "structure": {"cell": {"a": 5.045, "b": 14.377, "c": 6.574}, "sites": [["Ti", "8f", 0, 0.0908, 0.3854], ["Mn", "4a", 0, 0, 0], ["Mn", "8e", 0.25, 0.2638, 0.25], ["Si", "8e", 0.25, 0.4336, 0.25], ["Si", "8f", 0, 0.164, 0.0248]], "relaxed_in": "r²SCAN", "starting_structure": "a guess, made by putting other elements into a known structure and scaling its cell"}, "ground_state": {"method": "r²SCAN", "program": "our DFT code", "energy_above_hull_meV_per_atom": 131, "magnetic_order": "ferrimagnetic"}, "run_times": {"this_property": ["Our DFT code, r²SCAN single point with Bader charges (18 atoms, 420 k-points, spin-polarised): 1.8 min on 16 vCPUs (Intel Xeon)."]}}